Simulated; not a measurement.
{"series": "Local modes of F_O–Si_Y in bixbyite Y₂O₃, by charge", "what_changes": "the charge", "about": "These values are gathered from the members' own records, and the series may have further members that aren't given here. A pair of members is compared in the methods that have both. The methods disagree on it if two put it in opposite orders, each by more than any stated margin, and it's otherwise too close to tell if one is within that margin. Signs are counted likewise. A percentage is null where the mean size is within the margin. Agreement between methods doesn't show that they're right.", "quantities": [{"quantity": "the harmonic wavenumber of the highest local vibrational mode of the defect's light atoms and their neighbours, in cm⁻¹", "methods_and_checks": ["Plane-wave PAW DFT in VASP, by finite displacements, in cells of 64 to 224 sites. Each method relaxes the defect itself, on one fixed lattice. A mode counts as local only outside the host's phonon bands, so a defect with none may still vibrate faster than one whose mode lies in a gap between them. Another method's value is for the mode that is highest in r²SCAN, though it may not be that method's own highest. It's r²SCAN's value times their ratio, which may be from a smaller cell or fewer k-points. A small v is a vacancy. For modes of heavier atoms, r²SCAN passed a check against 45 measured lines in semiconductors, with none in an oxide. It found no mode for one. Its harmonic values of the rest were 2.0% off on average and 9% at worst, and its changes between defects in one host were 8% off, with the right sign in 269 of the 270 that were over 3%. HSE06 was about 2% off, and PBEsol and RPBE 3 to 4% too low."], "members": [{"member": "-2", "note": "In r²SCAN it lies 8% above the host's phonon bands. The light atom with the largest share is Si (18%), which is nearest to O at 1.77 Å and O at 1.78 Å. Its form may be metastable in r²SCAN.", "r²SCAN": 667.0, "HSE06": 671.0, "PBEsol": 636.0, "RPBE": 651.0}, {"member": "-1", "note": "In r²SCAN it lies 22% above the host's phonon bands. The light atom with the largest share is Si (29%), which is nearest to O at 1.70 Å and O at 1.72 Å.", "r²SCAN": 753.0, "HSE06": 763.0, "PBEsol": 714.0, "RPBE": 725.0}, {"member": "0", "note": "In r²SCAN it lies 22% above the host's phonon bands. The light atom with the largest share is Si (38%), which is nearest to O at 1.70 Å and O at 1.70 Å.", "r²SCAN": 758.0, "HSE06": 764.0, "PBEsol": 723.0, "RPBE": 737.0}, {"member": "+2", "note": "In r²SCAN it lies 28% above the host's phonon bands. The light atom with the largest share is Si (42%), which is nearest to O at 1.68 Å and O at 1.68 Å.", "r²SCAN": 793.0, "HSE06": 798.0, "PBEsol": 762.0, "RPBE": 772.0}], "agreement": {"margin": 10.0, "all methods": {"on_each_member's_sign": {"agree": 4, "disagree": 0}, "on_each_pair's_order": {"agree": 5, "disagree": 0, "too_close_to_tell": 1}}, "HSE06 against r²SCAN": {"on_each_member's_sign": {"agree": 4, "disagree": 0}, "on_each_pair's_order": {"agree": 5, "disagree": 0, "too_close_to_tell": 1}, "mean_difference": 6.25, "mean_absolute_difference_as_percent_of_the_mean_size": 0.8, "mean_absolute_difference_in_changes_between_members_as_percent_of_their_mean_size": 5.0}, "PBEsol against r²SCAN": {"on_each_member's_sign": {"agree": 4, "disagree": 0}, "on_each_pair's_order": {"agree": 5, "disagree": 0, "too_close_to_tell": 1}, "mean_difference": -34.0, "mean_absolute_difference_as_percent_of_the_mean_size": 4.6, "mean_absolute_difference_in_changes_between_members_as_percent_of_their_mean_size": 7.3}, "RPBE against r²SCAN": {"on_each_member's_sign": {"agree": 4, "disagree": 0}, "on_each_pair's_order": {"agree": 5, "disagree": 0, "too_close_to_tell": 1}, "mean_difference": -21.5, "mean_absolute_difference_as_percent_of_the_mean_size": 2.9, "mean_absolute_difference_in_changes_between_members_as_percent_of_their_mean_size": 9.4}}}]}